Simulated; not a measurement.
{"formula": "NaSeF5", "space_group": "Pnma", "property": "orbital make-up of the electronic states", "method": {"name": "r²SCAN, with Löwdin's projections of the states", "program": "our DFT code", "known_error": "In our tests on 61 crystals, our DFT code and VASP agreed within 0.05 eV on a centre and 1 point on a share nine times in ten, but another choice of orbitals often changes a share by 10 to 60% of itself, and typically moves a centre by 0.1 eV, or by 0.3 for an early metal's d and 0.7 for a metal's p."}, "notes": ["Our DFT code projects the states on free atoms' orbitals, made orthogonal by Löwdin's method, and our own script averages over energy, so counts and shares are approximate.", "A shell's centre is the mean energy of the middle 80% of its filled states, over all its element's atoms, and its marks are the means around their 10% and 90% points. Its count includes its share of the bonds, so a formally empty shell has one too.", "What a shell has below the lowest energy that is counted, as in the 2s bands of N, O and F, is left out, so its count can be short.", "Energies are from the valence-band top, and states are counted down to −12 eV. A shell may have gaps between its marks, so its centre is a mean and needn't be a level. Weight in a distant band can pull a mark far out, and the centre too.", "The shares of the highest filled and the lowest empty state are means over any states that are degenerate with them. Those within 0.3 eV can differ, since a flatter band nearby can outweigh that state.", "The rest of the states lies in shells that aren't named, such as most elements' outer s, or in no orbital, as between the atoms. Most metals' empty p shells aren't projected on, so their neighbours' counts and shares take in part of that weight.", "These states are calculated without spin–orbit coupling, which would split Se 4p.", "The remaining notes are on the crystal's structure and ground state.", "The gap of a halide in r²SCAN is typically 25 to 35% too narrow, by our tests."], "structure": {"cell": {"a": 9.824, "b": 5.753, "c": 7.228}, "sites": [["Na", "4c", 0.0036, 0.25, 0.1689], ["Se", "4c", 0.2695, 0.25, 0.8684], ["F", "4c", 0.3114, 0.25, 0.1023], ["F", "8d", 0.1003, 0.5259, 0.3522], ["F", "8d", 0.1405, 0.0257, 0.9488]], "relaxed_in": "r²SCAN", "starting_structure": "a guess, made by putting other elements into another crystal's structure, and relaxing or resizing it with learned potentials"}, "values": {"filled_shells": {"Se 4p": {"electrons_per_atom": 1.7, "centre_eV": -5.37, "lower_mark_eV": -6.1, "upper_mark_eV": -0.9}, "F 2p": {"electrons_per_atom": 5.5, "centre_eV": -2.77, "lower_mark_eV": -5.7, "upper_mark_eV": -1.3}}, "shares_within_0.3_eV_of_the_valence_band_top_percent": {"F 2p": 69, "Se 4p": 11, "the rest": 20}, "shares_within_0.3_eV_of_the_conduction_band_bottom_percent": {"Se 4p": 53, "F 2p": 30, "the rest": 17}, "shares_of_the_highest_filled_state_percent": {"F 2p": 69, "Se 4p": 11, "the rest": 20}, "shares_of_the_lowest_empty_state_percent": {"Se 4p": 54, "F 2p": 29, "the rest": 17}}, "ground_state": {"method": "r²SCAN", "program": "our DFT code", "energy_above_hull_meV_per_atom": 0, "magnetic_order": "none"}, "run_times": {"this_property": ["Our DFT code, r²SCAN single point with density of states (28 atoms, 60 k-points, 480-point k-mesh for the density of states): 57 s on 16 vCPUs (Intel Xeon)."]}}